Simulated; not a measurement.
{"title": "Diffusion of Li through NbB₂, as an interstitial", "series": ["Guests in NbB₂, between the sites", "Li in conducting borides, oxides and phosphides, between the sites"], "method": "Plane-wave PAW DFT in our DFT code, in a neutral periodic cell of the ideal crystal, of fixed size, at 0 K, with no zero-point energy or spin–orbit coupling. The learned potential PET-OMat-S 1.0 proposed starting structures, and gives none of the values. r²SCAN relaxed them with quicker settings: a 2×2×2 k-mesh, a smearing of 0.2 eV, coarser grids, larger cores for a host's late metals, and plane waves that fade out around 390 eV. r²SCAN's energies are single points at those structures, on a 6×6×5 mesh (interpolated from a coarser one) with that cutoff at 390 eV and a search for lower electronic and magnetic states, and are extrapolated from a smearing of 0.1 eV to none. PBEsol, RPBE and optB86b-vdW gave single points on the coarse mesh, with spin only where r²SCAN has moments and with those structures stretched to each one's own lattice, and take r²SCAN's correction for the mesh.", "search": "The potential found 9 forms and tried 26 paths between them. r²SCAN then made 16 relaxations, screened the saddles that could matter by single points, and made 8 climbing-image elastic bands, from bent starts. No saddle's vibrations were calculated. The search lets the guest push out a host atom that stays near, but adds no other defect to the ideal crystal. This is diffusion through the perfect lattice, while in a real film grain boundaries are often much faster.", "definitions": "The migration barrier is the highest saddle of the lowest path found on which the guest can travel without end, over the defect's lowest form. The highest saddle over the guest's own element is the solution energy plus the barrier. The guest comes from body-centred cubic Li. A relaxation volume is by how much the defect would swell the crystal at a fixed shape (which the bulk modulus also assumes), and directions are on the conventional cell's three axes.", "known_errors": "Interstitials' barriers in compounds haven't been checked against measurements. In tests, a final mesh 1.6 times as dense moved 9 barriers by 0.01 eV on average (0.4% of their size, and 0.03 eV at most), and 21 vacancies' formation energies by 0.03 eV on average (1.4% of their size, and 0.13 eV at most). Cells of twice the size moved 14 barriers by 0.09 eV on average (3.0% of their size, and 0.39 eV at most), and 12 vacancies' formation energies by 0.07 eV on average (2.3% of their size, and 0.29 eV at most). VASP in our DFT code's place moved 7 barriers by 0.01 eV on average (0.3% of their size, and 0.02 eV at most), and 4 vacancies' formation energies by 0.01 eV on average (0.3% of their size, and 0.02 eV at most). The search can miss a lower path or form. Of 53 routes that a test searched again, twice as hard and with other potentials, 4 ended with a saddle or a resting form over 0.1 eV lower, and 2 with one that much higher, by up to 23% of the barrier. ", "host": {"name": "NbB₂", "structure": "AlB₂ type", "space_group": "P6/mmm (191)", "r²SCAN lattice constants, Å": [3.102, 3.102, 3.324], "r²SCAN bulk modulus, GPa": 297, "supercell": "192 sites, at least 12.41 Å from their images", "formation energy, eV per atom": {"r²SCAN": -0.75, "PBEsol": -0.79, "RPBE": -0.71, "optB86b-vdW": -0.74}, "r²SCAN mean Bader charges, e": {"Nb": 1.42, "B": -0.71}}, "values": {"migration barrier, eV": {"r²SCAN": 0.38, "PBEsol": 0.23, "RPBE": 0.42, "optB86b-vdW": 0.3}, "solution energy, eV": {"r²SCAN": 6.21, "PBEsol": 6.37, "RPBE": 6.12, "optB86b-vdW": 6.15}, "highest saddle over the guest's own element, eV": {"r²SCAN": 6.59, "PBEsol": 6.6, "RPBE": 6.54, "optB86b-vdW": 6.45}, "directions": "That barrier is for travel within the (0 0 1) plane or any equivalent.", "migration barrier in all three dimensions, eV": {"r²SCAN": 1.39, "PBEsol": 1.31, "RPBE": 1.39, "optB86b-vdW": 1.32}, "with the guest never resting on a host atom's site": {"lowest such form over the lowest of all, eV": {"r²SCAN": 0.06, "PBEsol": 0.0, "RPBE": 0.13, "optB86b-vdW": 0.04}, "migration barrier from that form, eV": {"r²SCAN": 0.32, "PBEsol": 0.24, "RPBE": 0.3, "optB86b-vdW": 0.28}}, "agreement": "r²SCAN, PBEsol, RPBE and optB86b-vdW put the migration barrier from 0.23 to 0.42 eV, a spread of 50% of r²SCAN's value."}, "rates": {"about": "Each is log₁₀ of a rate in s⁻¹, as ν exp(−E/kT) with that functional's energy. ν is 2.7 THz, the frequency in a sine-shaped well of the limiting hop's r²SCAN height, length and mass. That leaves out the entropy and the number of equivalent hops, which can add two or more decades, and an error of 0.1 eV is 0.75 decades at 400 °C. Where the barrier is under a few kT, this law doesn't hold.", "one interstitial's passages over the highest saddle": {"100 °C": {"r²SCAN": 7.3, "PBEsol": 9.4, "RPBE": 6.8, "optB86b-vdW": 8.4}, "400 °C": {"r²SCAN": 9.6, "PBEsol": 10.7, "RPBE": 9.3, "optB86b-vdW": 10.2}, "800 °C": {"r²SCAN": 10.6, "PBEsol": 11.4, "RPBE": 10.5, "optB86b-vdW": 11.0}}}, "the lowest form, in r²SCAN": {"form": "The guest is on a site of B, 0.11 Å from its centre. Empty or shared site: B (1.7 Å from the guest). An atom of B (2.0 Å from the guest) lies off the sites, 1.54 Å from an atom of B. An atom of B (2.0 Å from the guest) lies off the sites, 1.54 Å from an atom of B.", "guest's nearest atoms' distances, Å": {"B": [1.95, 1.95, 1.96, 1.96]}, "guest's moment, μB": 0.0, "relaxation volume, Å³": 14.4, "atoms around the guest (x y z from it, Å)": "B -1.64 1.06 0.00; B 1.64 1.06 0.00; B 0.00 -1.80 -0.77; B 0.00 -1.80 0.77; Nb 0.00 1.93 -1.67; Nb 0.00 1.93 1.67; Nb 1.63 -0.77 -1.82; Nb -1.63 -0.77 -1.82; Nb 1.63 -0.77 1.82; Nb -1.63 -0.77 1.82; B -1.43 -2.53 0.00; B 1.43 -2.53 0.00; B -3.10 0.11 0.00; B 3.10 0.11 0.00; B -1.56 2.81 0.00; B 1.57 2.81 0.00; B 0.00 0.12 -3.33; B 0.00 0.12 3.33; B -3.05 -1.67 0.00; B 3.05 -1.68 0.00"}, "the highest saddle, in r²SCAN": {"on a hop in which": "the guest moves 2.68 Å", "guest's nearest atoms' distances, Å": {"B": [1.88, 1.88, 2.13, 2.13], "Nb": [2.0, 2.0, 2.31]}, "guest's Bader charge, e": 0.74, "guest's Bader volume, Å³": 2.0, "guest's moment, μB": 0.0, "relaxation volume, Å³": 10.2, "atoms around the guest (x y z from it, Å)": "B 0.00 0.44 -1.83; B 0.00 0.44 1.83; Nb -1.92 -0.56 0.00; Nb 1.92 -0.56 0.00; B 0.00 -1.33 -1.66; B 0.00 -1.33 1.66; Nb 0.00 2.31 0.00; B -1.56 1.31 -1.67; B -1.56 1.31 1.67; B 1.56 1.31 -1.67; B 1.56 1.31 1.67; Nb 0.00 -3.11 0.00; B -1.56 -2.25 -1.68; B -1.56 -2.26 1.68; B 1.57 -2.25 -1.68; B 1.57 -2.25 1.68"}, "path": {"about": "Energies here are r²SCAN's with the quicker settings, over form A, which is the lowest with the final ones. These hops can be repeated without end, and each round advances the guest by 2.69 Å along [1 2 0] on average.", "forms": {"A": {"energy, eV": 0.0, "form": "The guest is on a site of B, 0.11 Å from its centre. Empty or shared site: B (1.7 Å from the guest). An atom of B (2.0 Å from the guest) lies off the sites, 1.54 Å from an atom of B. An atom of B (2.0 Å from the guest) lies off the sites, 1.54 Å from an atom of B."}, "B": {"energy, eV": 0.38, "form": "The guest lies off the sites, 1.55 Å from the nearest."}}, "hops": [{"from": "B", "to": "B", "in which": "the guest moves 2.68 Å", "top, eV": 0.45}]}, "notes_on_the_results": {"doubts": ["In r²SCAN this ideal crystal would gain by forming vacancies at any chemical potentials, so a real one probably differs from it, and nothing is given for an equilibrium."]}, "run_times": ["r²SCAN relaxation of the perfect supercell, in our DFT code (192 atoms): 84 s on 16 vCPUs (AMD EPYC).", "r²SCAN single points at the full cutoff, on the fine mesh with a search for lower electronic states, and on the coarse mesh, in our DFT code (192 atoms): 821 s on 16 vCPUs (AMD EPYC).", "single points in PBEsol, RPBE, optB86b-vdW, in our DFT code (192 atoms): 158 s on 8 vCPUs (AMD EPYC).", "relaxations of a reference crystal or molecule in each functional, in our DFT code, 8 runs (1 to 36 atoms): 5 to 49 s each on 8 vCPUs (AMD EPYC).", "a search for forms and paths with the learned potential PET-OMat-S 1.0, which only proposes structures (193 atoms): 1,039 s on 8 vCPUs (AMD EPYC).", "a stretch of the search for the lowest path, which is many r²SCAN relaxations and elastic bands, in our DFT code (193 atoms): 266 s on one H100.", "r²SCAN single points at the full cutoff, on the fine mesh with a search for lower electronic states, and on the coarse mesh, in our DFT code, 5 runs (193 atoms): 31 to 41 s each on one H100.", "single points in PBEsol, RPBE, optB86b-vdW, in our DFT code (193 atoms): 35 s on one H100."]}